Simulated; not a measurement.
{"film": "amorphous Ga–Zn oxide (Ga:Zn = 1:1)", "defect": "one H in an oxygen vacancy", "series": "Single H atoms in oxygen vacancies in amorphous Ga–Zn oxide (Ga:Zn = 1:1), from site to site", "method": "Plane-wave PAW DFT in our DFT code, at the one k-point (¼, ¼, ¼) and at the film's own fixed lattice. r²SCAN found the structures, with the middle of a smooth cutoff at 330 eV in the searches and then at 540 eV. HSE06, DD-PBE0 and HISS are single points at those structures, at 510 eV. DD-PBE0 has 1/ε∞ = 0.306 of exact exchange, by the film's calculated ε∞, and HISS is a double range-separated hybrid. An even number of electrons was relaxed without spin, and then tested for a lower magnetic state in r²SCAN, but in the hybrids only at saddles with a narrow gap. \"HSE06, relaxed\" is no single point, but has each structure converged again in HSE06. At each charge DFT relaxed starting structures about the site, and for a full shell that stayed there a learned potential proposed more. The lowest form at the site was taken, which needn't be the lowest in the cell. Where hops were searched, it then settled, step by step, into any lower minimum that it reaches with its electrons kept, either over less than 0.2 eV or, if that minimum is no hop away, by a way no higher than its lowest hop. Values are for the settled form unless they say otherwise. Only forms with the H on metal were searched, and a hydroxyl beside trapped electrons may lie lower. Further electrons count as the defect's if a metal within 4.2 Å of the H has a good share of them, so their trap may be a new bond beside it. Some starts at −1 moved metals or an O by 1 to 3 Å to make room for one, and how fast such a form arises is unknown. The learned potential followed up only the first round of those starts, and only where that gave a new or lower form. A hop moves an O or H by over 1.5 Å to another site, or changes what an H is bonded to. It keeps any trapped electrons at every minimum and saddle on its way, and in r²SCAN has a barrier back of at least 0.15 eV. Its barrier is r²SCAN's highest saddle over the start, with no zero-point energy or correction for images. Where it has several, those within 0.1 eV of that one were tested too, and some lower ones, as where its prefactor is large. Its rate adds the waiting time over any of them that lengthens the wait by a quarter or more in some method. An untested one may still be the slowest. A rate is along that one way, and counts no time in any minimum but the start. A hop's end may fall further. A single hop may be undone, so these aren't the activation energies of diffusion. Climbing-image nudged elastic bands (NEBs) ran towards the likeliest neighbouring minima. A saddle was sought at each hump, and any that converged was relaxed down both sides, until saddles, or NEBs with no hump, joined the two ends, or a few rounds had run. The lowest hops found are given, with each sort of end in turn. Rates are from harmonic transition-state theory with quantum modes and no thermal expansion, times Skodje and Truhlar's tunnelling factor for a parabolic barrier. A prefactor is one saddle's rate divided by exp(−barrier/kT), so it includes the zero-point energy, which the barrier leaves out. Every method's rate has r²SCAN's prefactor, in which any other mode within 15 cm⁻¹ of zero counts as 15. The modes are the whole cell's, at the lower cutoff. Structures and charges are r²SCAN's. In, Ga and Zn count as bonded to O within 2.65, 2.35 and 2.5 Å, and to H within 2.45, 2.2 and 2.25. A bond to O is broken or made if it passes that by 0.15 Å on both sides. Coordinates are in Å from the O, the vacant site, the H or the middle of two H.", "film's_making": "The film is modelled by 8 cubic, periodic and stoichiometric cells of 162 atoms, with no surface and no hydrogen of their own. A learned potential cooled each from a melt, at 10 K/ps from 1,900 to 700 K, at no pressure. r²SCAN relaxed the cells to zero pressure, though a cube keeps a shear stress of about 1 GPa, and aged them: it put a vacancy (neutral, and +2) or a proton at each O, or a hydride beside each metal atom, relaxed, undid that and relaxed again, and kept any form that was over 0.04 eV lower with no O–O or metal–metal bond. A wider search can still find lower ones. A sputtered or ALD film isn't made so, and its structure may differ.", "known_errors": "At 34 sites r²SCAN's search was repeated with twice the effort and another seed. Of their 50 lowest barriers, 37 stayed within 0.05 eV. The rest moved by a median of 24%, and three several-fold, mostly as the defect began in another form. At the full cutoff and with opposite finite differences, 12 hops' r²SCAN prefactors moved by 0.08 of a decade (root mean square; 20%), but the harmonic approximation itself wasn't tested. Converged again in cells eight times as large, in r²SCAN at the lower cutoff, 61 barriers moved by 0.10 eV (root mean square; 12% of their mean), and most where the defect rearranges the film widely. Nine more had saddles whose filled level lay over r²SCAN's conduction edge or within 0.3 eV of it, and at least four of those ionised. Even with their electrons kept at the defect, the nine fell by 25% on average (17% in HSE06 at those structures), and two by over 75%. At the same structures, 31 r²SCAN barriers differed in VASP by 0.05 eV (root mean square; 6%). Against the RPA at the same structures, 36 barriers of defects with H were on average 12% lower in r²SCAN, and 7 to 8% in HSE06 and DD-PBE0, while HISS's scattered by 12%. For 24 of bare vacancies, the root mean square difference was 5% in HSE06 and DD-PBE0, 10% in r²SCAN and 14% in HISS.", "lab_check": "We found no measured barrier or rate that is known to be this defect's, so these values are unchecked. Models of films' anneals and transistors' drift that were built on like calculations have missed their tests against measurements.", "cell": {"atoms": "Ga36 Zn36 O90", "side_Å": 12.7, "film's_density_g/cm³": 5.17}, "site": "cell 5, site 148 (Ga2Zn), an O that was chosen at random, apart from its cell's others", "charges": [{"charge": "+1", "start": {"vacant_O_site_in_the_perfect_film": {"its_metals_(and_how_many_O_each_has)": "Ga at 1.83 Å (4 O), Ga at 1.84 Å (4 O), Zn at 2.05 Å (4 O)", "Bader_charge_e": -1.3, "electron's_potential_energy_over_the_mean_at_O_eV": -0.21}, "hydrogen_is": "H on metal", "hydrogen": [{"nearest_O_Å": 2.761, "its_metals": "Ga at 1.54 Å (3 O)", "Bader_charge_e": -0.36}]}, "search": "50 relaxations at neighbouring places, 45 NEBs and 45 saddles", "hops": [{"hop": "from H on metal to a hydroxyl", "saddles_on_the_way": 3, "H_moves_Å": [2.59], "film's_change": {"furthest_move": "Ga by 1.18 Å", "move_over_0.5_Å": "3 Ga, 1 Zn and 3 O", "bonds_broken": "3 Ga–O and 1 Zn–O", "bonds_made": "2 Ga–O and 1 Zn–O"}, "saddle": {"its_unstable_mode_moves_most": "H", "hydrogen": [{"nearest_O_Å": 1.543, "its_metals": "Ga at 1.84 Å (3 O)", "Bader_charge_e": -0.04}], "atoms_within_3.5_Å_of_the_moving_H_xyz": "H 0.00 0.00 0.00; O 1.08 0.96 -0.53; Ga 0.30 -1.72 0.58; Ga -1.93 -0.04 1.08; O -1.03 1.01 2.27; O 2.15 -1.71 0.19; Zn 0.14 2.78 -0.15; Zn 1.04 1.21 -2.48; O -1.65 2.44 -0.60; O 0.51 -1.70 2.47; Ga 2.62 1.58 0.42; O 0.02 -3.29 -0.35; Zn 0.20 -0.04 3.43; O 2.95 0.43 1.76; Ga 2.87 -1.27 -1.50", "imaginary_wavenumber_cm⁻¹": 1228}, "end": {"hydrogen_is": "a hydroxyl", "hydrogen": [{"nearest_O_Å": 0.973, "next_O_Å": 1.9, "between_those_O_Å": 2.75, "nearest_O's_metals": "Ga at 1.94 Å (4 O), Zn at 2.01 Å (4 O), Zn at 2.13 Å (4 O)", "Bader_charge_e": 0.6}], "trapped_electrons": {"in_a_bond_whose_level_is_mixed_with_r²SCAN's_highest_valence_state,_or_lies_under_it": "Ga with 3 O (and gains 0.55 e), Ga with 3 O (and gains 0.70 e)", "closest_of_those_metals": "Ga–Ga at 2.56 Å, against 3.10 in the perfect film"}}, "end_over_the_start_eV": {"r²SCAN": -0.27, "HSE06": -0.3, "DD-PBE0": -0.26, "HISS": -0.21, "HSE06, relaxed": -0.3}, "barrier_eV": {"r²SCAN": 1.31, "HSE06": 1.37, "DD-PBE0": 1.44, "HISS": 1.58, "HSE06, relaxed": 1.37}, "barrier's_range_across_methods": {"eV": 0.27, "percent_of_their_mean": 19}, "zero-point_change_eV": -0.09, "rates": {"100 °C": {"prefactor_THz": 1700.0, "log10_of_the_rate_per_second": {"r²SCAN": -2.4, "HSE06": -3.3, "DD-PBE0": -4.2, "HISS": -6.1, "HSE06, relaxed": -3.3}, "range_in_decades": 3.6, "H's_rate_over_D's": 4.1}, "250 °C": {"prefactor_THz": 510.0, "log10_of_the_rate_per_second": {"r²SCAN": 2.1, "HSE06": 1.5, "DD-PBE0": 0.8, "HISS": -0.5, "HSE06, relaxed": 1.5}, "range_in_decades": 2.6, "H's_rate_over_D's": 2.4}, "400 °C": {"prefactor_THz": 320.0, "log10_of_the_rate_per_second": {"r²SCAN": 4.7, "HSE06": 4.3, "DD-PBE0": 3.7, "HISS": 2.7, "HSE06, relaxed": 4.2}, "range_in_decades": 2.0, "H's_rate_over_D's": 1.9}}}, {"hop": "from H on metal to a hydroxyl", "saddles_on_the_way": 2, "H_moves_Å": [3.3], "film's_change": {"furthest_move": "Zn by 1.55 Å", "move_over_0.5_Å": "3 Zn, 4 Ga and 4 O", "bonds_broken": "3 Ga–O and 4 Zn–O", "bonds_made": "2 Ga–O and 5 Zn–O"}, "saddle": {"its_unstable_mode_moves_most": "H", "hydrogen": [{"nearest_O_Å": 1.248, "next_O_Å": 2.81, "between_those_O_Å": 3.39, "nearest_O's_metals": "Ga at 1.81 Å (4 O), Ga at 1.88 Å (4 O)", "Bader_charge_e": 0.26}], "atoms_within_3.5_Å_of_the_moving_H_xyz": "H 0.00 0.00 0.00; O 0.60 -1.07 -0.24; Ga -0.81 1.34 1.04; Ga 1.86 -0.98 1.06; Ga -0.50 -2.56 -0.61; O -1.71 0.50 -2.17; O -1.82 0.29 2.26; O -2.05 -2.17 0.23; Ga -2.02 -1.47 1.90; O 1.62 -0.17 2.72; O 0.04 2.53 2.29", "imaginary_wavenumber_cm⁻¹": 1162}, "end": {"hydrogen_is": "a hydroxyl", "hydrogen": [{"nearest_O_Å": 0.969, "next_O_Å": 2.48, "between_those_O_Å": 2.74, "nearest_O's_metals": "Ga at 1.91 Å (4 O), Ga at 1.95 Å (3 O)", "Bader_charge_e": 0.6}], "trapped_electrons": {"in_a_bond_whose_level_is_mixed_with_r²SCAN's_highest_valence_state,_or_lies_under_it": "Ga with 3 O (and gains 0.51 e), Ga with 3 O (and gains 0.69 e)", "closest_of_those_metals": "Ga–Ga at 2.50 Å, against 3.10 in the perfect film"}}, "end_over_the_start_eV": {"r²SCAN": -0.36, "HSE06": -0.39, "DD-PBE0": -0.36, "HISS": -0.33, "HSE06, relaxed": -0.39}, "barrier_eV": {"r²SCAN": 1.49, "HSE06": 1.53, "DD-PBE0": 1.59, "HISS": 1.72, "HSE06, relaxed": 1.53}, "barrier's_range_across_methods": {"eV": 0.23, "percent_of_their_mean": 15}, "zero-point_change_eV": -0.06, "rates": {"100 °C": {"prefactor_THz": 610.0, "log10_of_the_rate_per_second": {"r²SCAN": -5.3, "HSE06": -5.8, "DD-PBE0": -6.7, "HISS": -8.5, "HSE06, relaxed": -5.9}, "range_in_decades": 3.1, "H's_rate_over_D's": 3.6}, "250 °C": {"prefactor_THz": 250.0, "log10_of_the_rate_per_second": {"r²SCAN": 0.1, "HSE06": -0.3, "DD-PBE0": -0.9, "HISS": -2.2, "HSE06, relaxed": -0.3}, "range_in_decades": 2.2, "H's_rate_over_D's": 2.2}, "400 °C": {"prefactor_THz": 170.0, "log10_of_the_rate_per_second": {"r²SCAN": 3.1, "HSE06": 2.8, "DD-PBE0": 2.4, "HISS": 1.4, "HSE06, relaxed": 2.8}, "range_in_decades": 1.7, "H's_rate_over_D's": 1.9}}}, {"hop": "H moves among the metals", "saddles_on_the_way": 3, "H_moves_Å": [3.09], "film's_change": {"furthest_move": "Ga by 1.26 Å", "move_over_0.5_Å": "3 Ga, 4 Zn and 8 O", "bonds_broken": "3 Ga–O and 7 Zn–O", "bonds_made": "3 Ga–O and 4 Zn–O"}, "saddle": {"its_unstable_mode_moves_most": "H", "hydrogen": [{"nearest_O_Å": 2.424, "its_metals": "Zn at 1.59 Å (3 O)", "Bader_charge_e": -0.4}], "atoms_within_3.5_Å_of_the_moving_H_xyz": "H 0.00 0.00 0.00; Zn -0.63 1.24 -0.78; Zn -0.49 -1.24 -1.84; O 0.34 -1.66 1.74; O 0.11 0.52 -2.57; O -2.65 0.91 -0.11; O -1.45 -2.50 -0.42; Ga -1.33 -2.39 1.39; Zn 2.06 -2.25 0.78; Ga 2.93 1.02 0.56; O 3.17 -0.82 -0.10; O -0.29 3.10 -1.05; Ga 1.00 -0.68 3.08; O 2.62 1.67 -1.17; Ga 1.79 1.12 -2.72; O 2.51 0.09 2.40", "imaginary_wavenumber_cm⁻¹": 176}, "end": {"hydrogen_is": "H on metal", "hydrogen": [{"nearest_O_Å": 2.584, "its_metals": "Zn at 1.69 Å (3 O), Zn at 1.70 Å (3 O)", "Bader_charge_e": -0.42}]}, "end_over_the_start_eV": {"r²SCAN": 1.61, "HSE06": 1.7, "DD-PBE0": 1.69, "HISS": 1.67, "HSE06, relaxed": 1.69}, "barrier_eV": {"r²SCAN": 2.54, "HSE06": 2.7, "DD-PBE0": 2.75, "HISS": 2.92, "HSE06, relaxed": 2.69}, "barrier's_range_across_methods": {"eV": 0.37, "percent_of_their_mean": 14}, "zero-point_change_eV": -0.06, "rates": {"100 °C": {"prefactor_THz": 210.0, "log10_of_the_rate_per_second": {"r²SCAN": -20.0, "HSE06": -22.1, "DD-PBE0": -22.8, "HISS": -25.1, "HSE06, relaxed": -22.0}, "range_in_decades": 5.0, "H's_rate_over_D's": 1.5}, "250 °C": {"prefactor_THz": 160.0, "log10_of_the_rate_per_second": {"r²SCAN": -10.3, "HSE06": -11.8, "DD-PBE0": -12.3, "HISS": -13.9, "HSE06, relaxed": -11.7}, "range_in_decades": 3.6, "H's_rate_over_D's": 1.3}, "400 °C": {"prefactor_THz": 140.0, "log10_of_the_rate_per_second": {"r²SCAN": -4.9, "HSE06": -6.0, "DD-PBE0": -6.4, "HISS": -7.7, "HSE06, relaxed": -6.0}, "range_in_decades": 2.8, "H's_rate_over_D's": 1.3}}}]}], "note_on_the_runs": "A run of rough relaxations has up to four, with the time of all and the steps of the longest.", "run_times": ["rough r²SCAN relaxations of a search, in our DFT code, 18 runs (162 atoms): 529 to 2,704 s each on 4 vCPUs (AMD EPYC, Intel Xeon).", "rough r²SCAN bands, with their saddles and descents, in our DFT code, 45 runs (162 atoms): 198 to 5,978 s each on 4 vCPUs (AMD EPYC, Intel Xeon).", "r²SCAN saddle search and single point, in our DFT code, 3 runs (162 atoms): 303 to 623 s each on 8 vCPUs (Intel Xeon).", "single points in HSE06, DD-PBE0, HISS, with the search for lower states, in our DFT code, 6 runs (162 atoms): 39 to 61 s each on one H100.", "HSE06 saddle search and single point, in our DFT code, 3 runs (162 atoms): 28 to 30 s each on one H100.", "r²SCAN relaxation and single point, in our DFT code, 3 runs (162 atoms): 288 to 541 s each on 8 vCPUs (Intel Xeon).", "HSE06 relaxation and single point, in our DFT code, 3 runs (162 atoms): 23 to 28 s each on one H100.", "the whole cell's rough r²SCAN force constants, by finite differences, in our DFT code, 5 runs (162 atoms): 160 to 171 s each on one H100.", "single points in r²SCAN, HSE06, DD-PBE0, HISS, with the search for lower states, in our DFT code, 2 runs (162 atoms): 53 s each on one H100."]}